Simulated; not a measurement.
{"formula": "ScNi6In6", "space_group": "Immm", "property": "magnetic ground state among collinear orders", "method": {"name": "r²SCAN", "program": "dft", "known_error": "On metals of V to Ni other than oxides and halides in our tests, it told rightly whether a magnet has a net moment or is an antiferromagnet in 82 of 96, made strong magnets' net moments 14% too large on average, and gave moments to 13 of 22 that have no magnetic order. Its competing phases and elements may have used any of our builds. Put on one zero, their energies agreed within 0.13 meV per atom in nine of ten, but about one magnetic run in fifty ended in another state."}, "notes": ["The moments are spins alone, and a site's is that within a sphere whose radius is about 0.4 of its atom's shortest bond.", "A label such as Ni1 counts that element's sites, in the structure's order.", "The polarisation is averaged over about 0.1 eV.", "Moments that are too large can reverse the polarisation's sign, as they do in iron.", "In our tests r²SCAN made most magnetic metals' net moments too large, a few by over half. A weak moment can be several times too large, and even a large one may not be real."], "caution": "Some of these results are doubtful; see the notes after them.", "structure": {"cell": {"a": 5.226, "b": 8.799, "c": 9.047}, "sites": [["Sc", "2a", 0, 0, 0], ["Ni", "4h", 0, 0.2593, 0.5], ["Ni", "8k", 0.25, 0.25, 0.25], ["In", "4g", 0, 0.3261, 0], ["In", "4i", 0, 0, 0.3381], ["In", "4j", 0.5, 0, 0.1733]], "relaxed_in": "r²SCAN", "starting_structure": "a guess, made by putting other elements into a known structure and scaling its cell"}, "values": {"magnetic_order": "ferromagnetic", "kind_of_order_is_decided_in_this_method": false, "net_moment_μB_per_formula_unit": 1.03, "magnetisation_T": 0.058, "site_moments_μB": {"Sc": 0.04, "Ni1": 0.19, "Ni2": 0.18}, "spin_polarisation_at_fermi_level_percent": 24, "list_of_orders": [{"order": "parallel spins", "energy_meV_per_magnetic_atom": 0}, {"order": "spins opposed in all of the Ni1–Ni1 pairs at 4.23 Å", "energy_meV_per_magnetic_atom": 2.4}, {"order": "no moments", "energy_meV_per_magnetic_atom": 6.0}]}, "ground_state": {"method": "r²SCAN", "program": "dft", "energy_above_hull_meV_per_atom": 63}, "notes_on_the_results": {"notes": ["By their coarse meshes of k-points, the list's energies can be several meV off.", "The magnetic order is undecided, since the lowest states are too close to rank with confidence. One of them has opposed spins and no net moment, and the values are for another. DFT often gives a metal weak moments that the real one lacks, so this one's may not be real.", "This is the lowest state found from 20 collinear starts. The list's distances and energies, per Ni, are from rougher runs with fewer k-points, on the structure relaxed from parallel spins. With the two compared states relaxed and with the full k-points, the best other state lies 1.2 meV per Ni higher."]}}